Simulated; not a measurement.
{"material": "P6₃/mmc Zr(0001) on Pmc2₁ AlInN₂(010) [wurtzite (10-10)]", "family": "metals on semiconductors and insulators", "design": {"substrate": "AlInN2", "film": "Zr", "fit": 1}, "method": "One abrupt interface between two stoichiometric slabs in vacuum, at 0 K, with the film strained to the substrate. Indices are on the axes of each space group's standard setting. Each crystal was relaxed beforehand in r²SCAN+rVV10 in VASP. The learned potential PET-MAD ranked its faces and endings, and with D3 chose the arrangement, and but for magnetic metals and some other magnets set the film's thinning and inner displacements and each slab's far face, which DFT holds as they are. r²SCAN+rVV10 in our DFT code (PAW, 480 eV, dipole correction) relaxed up to 6 Å on each side of the interface, and the same atoms of each slab alone, for up to three pairs of endings. The values are those of the pair with the highest work of separation less the cost of its two cuts, which is the potential's less what the bare slabs gain in DFT. Band edges are those of the unstrained bulk crystals in HSE06, plus any spin–orbit shift from r²SCAN in VASP, lined up by the atoms' potentials in each slab's middle, and followed to the interface along any field there.", "check_against_measurements": {"summary": "The barriers were compared with published measurements on 249 pairs, whatever face was measured and with a pair's two barriers related by its measured gap, and were 0.45 eV off for electrons and 0.53 for holes (root mean square), with the largest misses on wide gaps. Their differences between two substrates under one metal beat predicting none, though for electrons only narrowly without the gaps of over 5 eV, but those between two metals on one substrate didn't: they were 0.44 eV off against 0.38, though 70% of those measured at 0.2 eV or more had the right sign. The works were compared with those of 62 pairs, mostly from liquid drops on ceramics or glass and then raised by 28% (the median by which the solid metals' calculated surface energies exceed their liquids' measured surface tensions), and were 0.76 J/m² too high on average, most of all on nitrides, SiC and diamond, and their differences were worse than predicting none (1.04 against 0.54 J/m²). The dipole is unchecked. Where two metals' barriers were calculated to differ by 0.65 eV or more, the measured difference was typically a third of that, so a ranking of metals is the calculation's, and may not hold in real contacts. The 25 electron barriers that were calculated at 0.6 eV or less, with 1.5 eV or more for holes, were 0.5 eV too low on average. About a fifth of the library was added after this comparison: most of its magnets, ordered alloys and semimetals, every crystal of over 24 atoms, and those with Pr, Nd or a noble gas. Eleven electron barriers with those metals, seven of them Cr's, were then 0.77 eV off, or 0.43 without Cr on BN, which was 2.2 eV too low. Three more were stopped unfinished.", "properties": {"electron barrier": {"bar": "missed, with an error in a change of substrate of 0.63 eV, against a bar of 0.40 and 1.31 for predicting no change", "least_change_taken_as_resolved": "0.65 eV"}, "hole barrier": {"bar": "missed, with an error in a change of substrate of 0.80 eV, against a bar of 0.40 and 1.71 for predicting no change", "least_change_taken_as_resolved": "0.8 eV"}}, "failed": {"a barrier's change between two metals on one substrate": "an error of 0.44 eV, against a bar of 0.40 and 0.38 for predicting no change", "work of separation": "an error in a change of 1.04 J/m², against a bar of 0.45 and 0.54 for predicting no change"}}, "known_limit": "Against measurements of liquid metals on crystals with a gap, this method's works of separation did worse than predicting no change. They are those of ideal, clean faces, and can be many times the measured ones, above all on diamond, SiC and nitrides.", "warnings": ["Under this face, AlInN₂'s ordered cell has planes with unlike shares of In and Al, where a random alloy's are alike. So its bare levels and the values belong to this ordering and ending, and needn't be the alloy's.", "AlInN₂ is a small ordered cell, which stands for a crystal whose mixed atoms are usually disordered. Its gap and band edges may differ from a random one's by a few tenths of an eV.", "Nothing tests how far the two crystals would react in time, or whether this interface could be grown. Other faces, endings or oxygen contents can give very different values."], "substrate": {"formula": "AlInN2", "space_group": "Pmc2_1", "lattice_lengths_A": [3.288, 5.762, 5.368], "face": "(010)", "cells_in_the_ending": 1, "outer_planes_before_relaxing": "InN, AlN at 1.0 Å, AlN at 2.7 Å", "on_the_relaxed_bare_face": "each element's outermost atom lies at a depth of 0.0 Å for N, 0.1 Å for In and 0.8 Å for Al", "hse06_gap_eV": 2.51, "r2scan_rvv10_gap_without_spin_orbit_coupling_eV": 1.75, "spin_orbit_coupling_included": true, "bare_ionisation_energy_eV": 6.04, "bare_electron_affinity_eV": 3.52}, "film": {"formula": "Zr", "space_group": "P6_3/mmc", "lattice_lengths_A": [3.236, 3.236, 5.14], "face": "(0001)", "cells_in_the_ending": 1, "outer_planes_before_relaxing": "Zr, Zr at 2.6 Å", "note": "The lattice lengths are the unstrained crystal's, and the bare levels the strained film's.", "bare_work_function_eV": 4.41}, "fit": "2 cells of Zr(0001) on 1 of AlInN₂(010), with [11-20] along [100], in 17.7 Å² and 42 atoms; the film is strained by +1.6% and −4.2% in the plane and +0.7% along its normal", "values": {"electron_barrier_eV": 0.8, "hole_barrier_eV": 1.72, "work_of_separation_J_per_m2": 4.03, "shortest_distance_across_A": 2.03, "interface_dipole_eV": 0.09}, "standard_errors": {}, "definitions": {"electron_barrier_eV": "The substrate's conduction edge less the Fermi level.", "hole_barrier_eV": "The Fermi level less the substrate's valence edge.", "work_of_separation_J_per_m2": "The energy to part the interface into two relaxed slabs, with the film still strained.", "shortest_distance_across_A": "The shortest distance between an atom of the substrate and one of the film.", "interface_dipole_eV": "How far joining raises the film's levels against the substrate's, from where a common vacuum level puts them."}, "search": ["the learned potential PET-MAD, with D3's dispersion, relaxed 32 placings, and has a work of separation of 3.98 J/m² for this one", "AlInN₂ ends, before relaxing and in one cell of its face, in InN, AlN at 1.0 Å, AlN at 2.7 Å", "Zr ends, before relaxing and in one cell of its face, in Zr, Zr at 2.6 Å", "AlInN₂'s indices are on its ordered cell's axes, and its (010) is the (10-10) face of its parent wurtzite"], "other_endings": [], "bonding": "shortest distance across 2.03 Å (Zr–N, the film's atom first); contacts within 1.17 times their covalent radii and 0.7 Å of both atoms' shortest: Zr–N 5.7 per nm² at 2.03 Å, Zr–In 11.3 per nm² at 3.13 Å", "structure": {"cell_A": [[3.288, 0.0, 0.0], [0.0, 5.368, 0.0], [0.0, 0.0, 48.0]], "symbols": "In N Al N N Al N In In N Al N N Al N In In N Al N N Al N In In N Al N N Al N In Zr Zr Zr Zr Zr Zr Zr Zr Zr Zr", "substrate_atoms": 32, "positions_from_the_learned_potential_A": [[3.29, 5.17, 7.34], [3.29, 3.13, 7.18], [1.64, 2.66, 7.96], [1.64, 0.78, 8.2], [1.64, 3.48, 9.73], [1.64, 5.35, 9.94], [3.29, 0.51, 10.76], [3.29, 2.69, 10.82], [0.0, 5.36, 12.85], [0.0, 3.18, 12.93], [1.64, 2.67, 13.8], [1.64, 0.8, 13.95], [1.64, 3.48, 15.49], [1.64, 5.36, 15.64], [0.0, 0.5, 16.51], [0.0, 2.68, 16.59], [0.0, 5.36, 18.61], [0.0, 3.18, 18.69], [1.64, 2.67, 19.56], [1.64, 0.8, 19.71], [1.64, 3.48, 21.25], [1.64, 5.36, 21.41], [0.0, 0.5, 22.27], [0.0, 2.68, 22.35], [0.0, 5.36, 24.36], [0.0, 3.19, 24.45], [1.65, 2.67, 25.31], [1.64, 0.79, 25.45], [1.65, 3.5, 26.99], [1.65, 0.02, 27.14], [0.0, 0.49, 28.04], [0.01, 2.9, 28.24], [1.65, 3.41, 40.82], [0.01, 2.65, 38.38], [1.67, 3.46, 35.76], [0.01, 2.64, 33.31], [1.64, 3.1, 30.87], [0.01, 0.72, 40.82], [1.66, 5.34, 38.38], [0.02, 0.78, 35.76], [1.65, 0.01, 33.0], [0.0, 0.43, 30.07]], "relaxed_positions_A": [[3.29, 5.17, 7.34], [3.29, 3.13, 7.18], [1.64, 2.66, 7.96], [1.64, 0.78, 8.2], [1.64, 3.48, 9.73], [1.64, 5.35, 9.94], [3.29, 0.51, 10.76], [3.29, 2.69, 10.82], [0.0, 5.36, 12.85], [0.0, 3.18, 12.93], [1.64, 2.67, 13.8], [1.64, 0.8, 13.95], [1.64, 3.48, 15.49], [1.64, 5.36, 15.64], [0.0, 0.5, 16.51], [0.0, 2.68, 16.59], [0.0, 5.36, 18.61], [0.0, 3.18, 18.69], [1.64, 2.67, 19.56], [1.64, 0.8, 19.71], [1.64, 3.48, 21.25], [1.64, 5.36, 21.41], [0.0, 0.5, 22.27], [0.0, 2.68, 22.35], [0.0, 5.36, 24.37], [0.0, 3.18, 24.45], [1.65, 2.67, 25.32], [1.65, 0.8, 25.46], [1.65, 3.5, 27.0], [1.65, 0.01, 27.15], [0.0, 0.51, 28.05], [0.0, 2.87, 28.24], [1.64, 3.38, 40.84], [-0.0, 2.62, 38.4], [1.65, 3.43, 35.79], [0.0, 2.66, 33.34], [1.65, 3.15, 30.89], [-0.01, 0.69, 40.84], [1.64, 5.3, 38.4], [0.01, 0.75, 35.79], [1.65, 0.01, 33.06], [0.0, 0.44, 30.08]], "largest_force_eV_per_A": 0.016}, "run_times": ["structure search with the learned potential PET-MAD and D3 (42 atoms): 123 s on 16 vCPUs (AMD EPYC).", "r²SCAN+rVV10 potentials and edges of a bulk crystal in our DFT code (8 atoms): 5 s on 16 vCPUs (AMD EPYC).", "HSE06 band edges of a bulk crystal in our DFT code (8 atoms): 9 s on 16 vCPUs (AMD EPYC).", "r²SCAN+rVV10 relaxation of a slab in our DFT code, 3 runs (10 to 42 atoms): 27 to 138 s each on 16 vCPUs (AMD EPYC).", "r²SCAN+rVV10 single point of a slab in our DFT code, 3 runs (10 to 42 atoms): 17 to 61 s each on 16 vCPUs (AMD EPYC, Intel Xeon)."]}